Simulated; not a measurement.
{"series": "Wet etching by H₂O₂ with F⁻, as an oxidant, with 3 further water molecules: Ge–SiH₃, with OH or SiH₃ on the centre", "what_changes": "the number of SiH₃ groups on the centre", "about": "These values are gathered from the members' own records, and the series may have further members that aren't given here. A pair of members is compared in the methods that have both. The methods disagree on it if two put it in opposite orders, each by more than any stated margin, and it's otherwise too close to tell if one is within that margin. Signs are counted likewise. A percentage is null where the mean size is within the margin. Agreement between methods doesn't show that they're right.", "quantities": [{"quantity": "the free-energy barrier at 25 °C, in kJ/mol, as the largest rise from the separate reactants, their complex or an intermediate", "methods_and_checks": ["Each cluster is a free molecule, whose name gives the bond that breaks after a dash, or as atoms 1 and 2 of its SMILES, and one step's rate isn't a film's etch rate. The functionals' values are def2-TZVPD single points by PySCF 2.15.1, in SMD water unless another continuum is named, on B3LYP-D4's structures, which a learned potential proposed, and with B3LYP-D4's vibrations. Any CCSD(T) is Psi4 1.11's DLPNO, with MP2's correction to the basis limit and ωB97M-V's solvation. The separate reactants are the cluster alone, and the etchant with its waters, each at 1 mol/L but for water, which is pure. Every method's barrier is along the path whose top is the lowest found by ωB97M-V, though it may start from a minimum beside that path, and every method's highest free energy is on that same path, which needn't be the lowest by the other methods. These calculations missed their check against measurements. ωB97M-V's barriers are 13 kJ/mol (17%) off on average for molecules in water, and order 49 of 53 clearly different pairs rightly, but its differences are about as far off as the measured ones are large. Against films' etch rates it's 27 kJ/mol (30%) off for Si, Ge and their compounds, and 44 (54%) too low for metals' oxides. It orders only 24 of 35 clear pairs of films rightly, and wrongly makes nitride faster than silica in dilute HF, and Ge slower than Si in H₂O₂.", "In our oxidations by peroxides, ωB97M-V is on average 14 kJ/mol (about 12% of the barrier) above CCSD(T) at 100 highest saddles whose O–O is over 1.7 Å, by up to 49, but on average level with it at 292 shorter ones. So a barrier with a long O–O is probably too high, and its choice between two mechanisms with unlike O–O lengths is unreliable.", "The products' complex is the lowest oxidised form that was found, which may lie further steps beyond the last saddle.", "The etchant's parts start together, and the cost of bringing them together from a dilute bath is left out."], "members": [{"member": "Ge(OH)₃–SiH₃", "note": "Oxidation in several steps. Its zero leaves out the coming together of F⁻ and H₂O₂ from a dilute bath, whose free energy is −6 kJ/mol by ωB97M-V at 1 mol/L, from three waters round each. Its record lists a doubt.", "ωB97M-V": 89.3, "PBE0-D3(BJ)": 72.7, "r²SCAN-D4": 51.8, "LC-ωPBE-D3(BJ)": 110.8, "ωB97M-V in C-PCM": 95.2}, {"member": "Ge(SiH₃)(OH)₂–SiH₃", "note": "Oxidation in several steps. Its zero leaves out the coming together of F⁻ and H₂O₂ from a dilute bath, whose free energy is −6 kJ/mol by ωB97M-V at 1 mol/L, from three waters round each.", "ωB97M-V": 86.0, "PBE0-D3(BJ)": 81.9, "r²SCAN-D4": 67.8, "LC-ωPBE-D3(BJ)": 128.3, "ωB97M-V in C-PCM": 71.5}, {"member": "Ge(SiH₃)₂(OH)–SiH₃", "note": "Oxidation in several steps. Its zero leaves out the coming together of F⁻ and H₂O₂ from a dilute bath, whose free energy is −6 kJ/mol by ωB97M-V at 1 mol/L, from three waters round each.", "ωB97M-V": 86.3, "PBE0-D3(BJ)": 80.0, "r²SCAN-D4": 66.9, "LC-ωPBE-D3(BJ)": 119.5, "ωB97M-V in C-PCM": 68.6}, {"member": "Ge(SiH₃)₃–SiH₃", "note": "Oxidation in several steps. Its zero leaves out the coming together of F⁻ and H₂O₂ from a dilute bath, whose free energy is −6 kJ/mol by ωB97M-V at 1 mol/L, from three waters round each.", "ωB97M-V": 100.5, "PBE0-D3(BJ)": 99.6, "r²SCAN-D4": 70.0, "LC-ωPBE-D3(BJ)": 145.2, "ωB97M-V in C-PCM": 95.9}], "agreement": {"margin": 4.0, "all methods": {"on_each_member's_sign": {"agree": 4, "disagree": 0}, "on_each_pair's_order": {"agree": 0, "disagree": 2, "too_close_to_tell": 4}}, "PBE0-D3(BJ) against ωB97M-V": {"on_each_member's_sign": {"agree": 4, "disagree": 0}, "on_each_pair's_order": {"agree": 3, "disagree": 0, "too_close_to_tell": 3}, "mean_difference": -6.97, "mean_absolute_difference_as_percent_of_the_mean_size": 7.7, "mean_absolute_difference_in_changes_between_members_as_percent_of_their_mean_size": 106.0}, "r²SCAN-D4 against ωB97M-V": {"on_each_member's_sign": {"agree": 4, "disagree": 0}, "on_each_pair's_order": {"agree": 1, "disagree": 0, "too_close_to_tell": 5}, "mean_difference": -26.4, "mean_absolute_difference_as_percent_of_the_mean_size": 29.2, "mean_absolute_difference_in_changes_between_members_as_percent_of_their_mean_size": 148.4}, "LC-ωPBE-D3(BJ) against ωB97M-V": {"on_each_member's_sign": {"agree": 4, "disagree": 0}, "on_each_pair's_order": {"agree": 3, "disagree": 0, "too_close_to_tell": 3}, "mean_difference": 35.4, "mean_absolute_difference_as_percent_of_the_mean_size": 39.1, "mean_absolute_difference_in_changes_between_members_as_percent_of_their_mean_size": 169.2}, "ωB97M-V in C-PCM against ωB97M-V": {"on_each_member's_sign": {"agree": 4, "disagree": 0}, "on_each_pair's_order": {"agree": 2, "disagree": 0, "too_close_to_tell": 4}, "mean_difference": -7.72, "mean_absolute_difference_as_percent_of_the_mean_size": 11.8, "mean_absolute_difference_in_changes_between_members_as_percent_of_their_mean_size": 173.5}}}, {"quantity": "the path's highest free energy above the separate reactants at 25 °C, in kJ/mol", "methods_and_checks": ["Each cluster is a free molecule, whose name gives the bond that breaks after a dash, or as atoms 1 and 2 of its SMILES, and one step's rate isn't a film's etch rate. The functionals' values are def2-TZVPD single points by PySCF 2.15.1, in SMD water unless another continuum is named, on B3LYP-D4's structures, which a learned potential proposed, and with B3LYP-D4's vibrations. Any CCSD(T) is Psi4 1.11's DLPNO, with MP2's correction to the basis limit and ωB97M-V's solvation. The separate reactants are the cluster alone, and the etchant with its waters, each at 1 mol/L but for water, which is pure. Every method's barrier is along the path whose top is the lowest found by ωB97M-V, though it may start from a minimum beside that path, and every method's highest free energy is on that same path, which needn't be the lowest by the other methods. These calculations missed their check against measurements. ωB97M-V's barriers are 13 kJ/mol (17%) off on average for molecules in water, and order 49 of 53 clearly different pairs rightly, but its differences are about as far off as the measured ones are large. Against films' etch rates it's 27 kJ/mol (30%) off for Si, Ge and their compounds, and 44 (54%) too low for metals' oxides. It orders only 24 of 35 clear pairs of films rightly, and wrongly makes nitride faster than silica in dilute HF, and Ge slower than Si in H₂O₂.", "In our oxidations by peroxides, ωB97M-V is on average 14 kJ/mol (about 12% of the barrier) above CCSD(T) at 100 highest saddles whose O–O is over 1.7 Å, by up to 49, but on average level with it at 292 shorter ones. So a barrier with a long O–O is probably too high, and its choice between two mechanisms with unlike O–O lengths is unreliable.", "The products' complex is the lowest oxidised form that was found, which may lie further steps beyond the last saddle.", "The etchant's parts start together, and the cost of bringing them together from a dilute bath is left out."], "members": [{"member": "Ge(OH)₃–SiH₃", "ωB97M-V": 58.6, "PBE0-D3(BJ)": 60.4, "LC-ωPBE-D3(BJ)": 110.8, "ωB97M-V in C-PCM": 45.0}, {"member": "Ge(SiH₃)(OH)₂–SiH₃", "ωB97M-V": 86.0, "PBE0-D3(BJ)": 81.9, "r²SCAN-D4": 67.8, "LC-ωPBE-D3(BJ)": 128.3, "ωB97M-V in C-PCM": 71.5}, {"member": "Ge(SiH₃)₂(OH)–SiH₃", "ωB97M-V": 86.3, "PBE0-D3(BJ)": 80.0, "r²SCAN-D4": 66.9, "LC-ωPBE-D3(BJ)": 119.5, "ωB97M-V in C-PCM": 68.6}, {"member": "Ge(SiH₃)₃–SiH₃", "ωB97M-V": 100.5, "PBE0-D3(BJ)": 99.6, "r²SCAN-D4": 70.0, "LC-ωPBE-D3(BJ)": 145.2, "ωB97M-V in C-PCM": 95.9}]}]}